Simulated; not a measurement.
{"material": "R3m GeTe(11-20) on F-43m SiC(110)", "family": "junctions of semiconductors and insulators", "design": {"substrate": "SiC", "film": "GeTe", "fit": 1}, "method": "One abrupt interface between two stoichiometric slabs in vacuum, at 0 K, with the film strained to the substrate. Indices are on the axes of each space group's standard setting. Each crystal was relaxed beforehand in r²SCAN+rVV10 in VASP. The learned potential PET-MAD ranked its faces and endings, and with D3 chose the arrangement, and but for magnetic metals and some other magnets set the film's thinning and inner displacements and each slab's far face, which DFT holds as they are. r²SCAN+rVV10 in our DFT code (PAW, 480 eV, dipole correction) relaxed up to 6 Å on each side of the interface, and the same atoms of each slab alone, for up to three pairs of endings. The values are those of the pair with the highest work of separation less the cost of its two cuts, which is the potential's less what the bare slabs gain in DFT. Band edges are those of the unstrained bulk crystals in HSE06, plus any spin–orbit shift, lined up by the atoms' potentials in each slab's middle, and followed to the interface along any field there. The spin–orbit shifts of GeTe are HSE06's own, on that build. They're how far the whole zone's edges move, against the mean potential, when the coupling is turned on.", "check_against_measurements": {"summary": "The valence offsets were compared with published measurements on 103 pairs, whatever face was measured, and the conduction offsets on 40, many of them derived from measured gaps. They were 0.91 and 0.93 eV off (root mean square). Half of the valence offsets were within 0.38 eV, but 19 missed by over 1 eV, and the worst by 3.9 eV. Sorted afterwards, those with a face that is said to be made neutral by a partly filled plane, or with a warning of a field, did no better than predicting no change, and those with a gap of over 6 eV were about 1.2 eV off. The work and the dipole are unchecked. About a fifth of the library was added after this comparison: most of its magnets, ordered alloys and semimetals, every crystal of over 24 atoms, and those with Pr, Nd or a noble gas.", "properties": {"valence offset": {"bar": "missed, with a mean error in a change of 0.92 eV, against a bar of 0.35 and 1.76 for predicting no change", "least_change_taken_as_resolved": "0.95 eV"}, "conduction offset": {"bar": "missed, with a mean error in a change of 0.70 eV, against a bar of 0.35 and 1.42 for predicting no change", "least_change_taken_as_resolved": "0.95 eV"}}}, "known_limit": "Our DFT code often warns that a k-mesh, which is shifted off Γ, lacks the crystal's symmetry. For 107 bulk crystals with that warning, the HSE06 gaps were within 0.1 eV of VASP's. Its effect on the slabs is untested.", "warnings": ["Nothing tests how far the two crystals would react in time, or whether this interface could be grown. Other faces, endings or oxygen contents can give very different values."], "caution": "Some of these results are doubtful; see the notes after them.", "substrate": {"formula": "SiC", "space_group": "F-43m", "lattice_lengths_A": [4.35, 4.35, 4.35], "face": "(110)", "cells_in_the_ending": 1, "outer_planes_before_relaxing": "SiC, SiC at 1.5 Å", "on_the_relaxed_bare_face": "each element's outermost atom lies at a depth of 0.0 Å for C and 0.2 Å for Si", "hse06_gap_eV": 2.22, "r2scan_rvv10_gap_without_spin_orbit_coupling_eV": 1.68, "spin_orbit_coupling_included": false, "bare_ionisation_energy_eV": 6.72, "bare_electron_affinity_eV": 4.49}, "film": {"formula": "GeTe", "space_group": "R3m", "lattice_lengths_A": [4.177, 4.177, 10.751], "face": "(11-20)", "cells_in_the_ending": 1, "outer_planes_before_relaxing": "GeTe, GeTe at 2.1 Å", "on_the_relaxed_bare_face": "each element's outermost atom lies at a depth of 0.0 Å for Te and 0.2 Å for Ge", "note": "The lattice lengths are the unstrained crystal's, and the bare levels the strained film's.", "hse06_gap_eV": 0.6, "r2scan_rvv10_gap_without_spin_orbit_coupling_eV": 0.55, "spin_orbit_coupling_included": true, "bare_ionisation_energy_eV": 4.7, "bare_electron_affinity_eV": 4.1}, "fit": "1 cell of GeTe(11-20) on 2 of SiC(110), with [1-10-1] along [001], in 26.8 Å² and 70 atoms; the film is strained by +4.2% and −0.9% in the plane and −0.5% along its normal", "values": {"valence_offset_eV": 1.36, "conduction_offset_eV": -0.26, "work_of_separation_J_per_m2": 2.03, "shortest_distance_across_A": 2.04, "interface_dipole_eV": -0.66, "alignment": "straddling (type I), with the lower conduction edge in GeTe and the higher valence edge in GeTe"}, "standard_errors": {}, "definitions": {"valence_offset_eV": "The film's valence edge less the substrate's.", "conduction_offset_eV": "The film's conduction edge less the substrate's.", "work_of_separation_J_per_m2": "The energy to part the interface into two relaxed slabs, with the film still strained.", "shortest_distance_across_A": "The shortest distance between an atom of the substrate and one of the film.", "interface_dipole_eV": "How far joining raises the film's levels against the substrate's, from where a common vacuum level puts them."}, "search": ["the learned potential PET-MAD, with D3's dispersion, relaxed 32 placings, and has a work of separation of 1.97 J/m² for this one", "SiC ends, before relaxing and in one cell of its face, in SiC, SiC at 1.5 Å", "GeTe ends, before relaxing and in one cell of its face, in GeTe, GeTe at 2.1 Å"], "other_endings": [], "bonding": "shortest distance across 2.04 Å (Ge–C, the film's atom first); contacts within 1.17 times their covalent radii and 0.7 Å of both atoms' shortest: Ge–C 3.7 per nm² at 2.04 Å, Ge–Si 3.7 per nm² at 2.56 Å, Te–Si 3.7 per nm² at 2.57 Å", "structure": {"cell_A": [[0.0, 4.35, 0.0], [-6.152, 0.0, 0.0], [0.0, 0.0, 53.76]], "symbols": "Si C Si C Si C Si C Si C Si C Si C Si C Si C Si C Si C Si C Si C Si C Si C Si C Si C Si C Si C Si C Si C Si C Si C Si C Ge Te Ge Te Ge Te Ge Te Ge Te Ge Te Ge Te Ge Te Ge Te Ge Te Ge Te", "substrate_atoms": 48, "positions_from_the_learned_potential_A": [[-1.54, 1.95, 7.34], [-3.08, 1.13, 7.1], [-3.08, 0.0, 8.57], [-1.54, 3.29, 8.61], [-1.54, 2.17, 10.18], [-3.08, 1.08, 10.15], [-3.08, 0.0, 11.69], [-1.54, 3.27, 11.69], [-1.54, 2.18, 13.23], [-3.08, 1.09, 13.23], [-3.08, 0.0, 14.77], [-1.54, 3.26, 14.77], [-1.54, 2.18, 16.31], [-3.08, 1.09, 16.31], [-3.08, 0.0, 17.84], [-1.54, 3.26, 17.84], [-1.54, 2.17, 19.38], [-3.08, 1.09, 19.39], [-3.08, 0.0, 20.93], [-1.54, 3.27, 20.91], [-1.54, 2.17, 22.43], [-3.07, 1.08, 22.5], [-3.11, 4.2, 23.97], [-1.48, 3.25, 23.99], [-4.62, 1.95, 7.34], [-0.0, 1.13, 7.1], [-0.0, 0.0, 8.57], [-4.62, 3.29, 8.61], [-4.62, 2.17, 10.18], [-0.0, 1.08, 10.15], [-0.0, 0.0, 11.69], [-4.62, 3.27, 11.69], [-4.61, 2.18, 13.23], [0.0, 1.09, 13.23], [-6.15, 0.0, 14.77], [-4.61, 3.26, 14.77], [-4.61, 2.18, 16.31], [-6.15, 1.09, 16.31], [-6.15, 0.0, 17.84], [-4.61, 3.26, 17.84], [-4.61, 2.18, 19.38], [-6.15, 1.09, 19.37], [-6.14, 4.34, 20.9], [-4.61, 3.26, 20.91], [-4.62, 2.19, 22.49], [-0.01, 1.11, 22.4], [-6.13, 4.35, 23.89], [-4.67, 3.29, 23.96], [-5.54, 1.03, 46.42], [-2.83, 1.04, 46.66], [-2.63, 3.31, 44.8], [-5.87, 3.17, 44.63], [-5.53, 1.24, 42.33], [-2.8, 1.06, 42.42], [-2.57, 3.52, 40.36], [-5.86, 3.24, 40.36], [-5.64, 1.35, 38.28], [-2.78, 1.06, 38.28], [-2.57, 3.52, 36.2], [-5.86, 3.24, 36.21], [-5.64, 1.35, 34.13], [-2.78, 1.06, 34.13], [-2.57, 3.52, 32.05], [-5.86, 3.24, 32.05], [-6.05, 1.4, 29.86], [-2.66, 1.11, 30.07], [-2.74, 3.58, 28.04], [-0.03, 3.25, 27.62], [-0.75, 1.93, 25.37], [-3.21, 1.16, 26.16]], "relaxed_positions_A": [[-1.54, 1.95, 7.34], [-3.08, 1.13, 7.1], [-3.08, 0.0, 8.57], [-1.54, 3.29, 8.61], [-1.54, 2.17, 10.18], [-3.08, 1.08, 10.15], [-3.08, 0.0, 11.69], [-1.54, 3.27, 11.69], [-1.54, 2.18, 13.23], [-3.08, 1.09, 13.23], [-3.08, 0.0, 14.77], [-1.54, 3.26, 14.77], [-1.54, 2.18, 16.31], [-3.08, 1.09, 16.31], [-3.08, 0.0, 17.84], [-1.54, 3.26, 17.84], [-1.54, 2.18, 19.38], [-3.08, 1.09, 19.39], [-3.08, 0.0, 20.94], [-1.55, 3.27, 20.92], [-1.54, 2.17, 22.44], [-3.07, 1.08, 22.52], [-3.11, 4.2, 24.0], [-1.48, 3.25, 24.0], [-4.62, 1.95, 7.34], [-0.0, 1.13, 7.1], [-0.0, 0.0, 8.57], [-4.62, 3.29, 8.61], [-4.62, 2.17, 10.18], [-0.0, 1.08, 10.15], [-0.0, 0.0, 11.69], [-4.62, 3.27, 11.69], [-4.61, 2.18, 13.23], [0.0, 1.09, 13.23], [-6.15, 0.0, 14.77], [-4.61, 3.26, 14.77], [-4.61, 2.18, 16.31], [-6.15, 1.09, 16.31], [-6.15, 0.0, 17.84], [-4.61, 3.26, 17.84], [-4.61, 2.18, 19.39], [-6.15, 1.09, 19.38], [-6.15, 4.34, 20.91], [-4.61, 3.26, 20.92], [-4.62, 2.19, 22.5], [-0.01, 1.11, 22.42], [-6.14, 4.35, 23.9], [-4.68, 3.28, 24.0], [-5.49, 0.99, 46.44], [-2.77, 1.0, 46.67], [-2.57, 3.27, 44.82], [-5.81, 3.13, 44.64], [-5.47, 1.2, 42.35], [-2.74, 1.02, 42.43], [-2.51, 3.48, 40.37], [-5.8, 3.2, 40.38], [-5.59, 1.31, 38.29], [-2.73, 1.02, 38.3], [-2.51, 3.48, 36.22], [-5.8, 3.2, 36.22], [-5.59, 1.31, 34.14], [-2.73, 1.02, 34.14], [-2.51, 3.48, 32.06], [-5.8, 3.2, 32.07], [-6.07, 1.38, 29.9], [-2.7, 1.07, 30.1], [-2.7, 3.57, 28.04], [0.01, 3.24, 27.67], [-0.72, 1.95, 25.38], [-3.2, 1.17, 26.2]], "largest_force_eV_per_A": 0.022}, "notes_on_the_results": {"warnings": ["The joined cell has rearranged, moving an atom of Ge in GeTe by 1.5 Å, and another search could end elsewhere.", "The comparison with measurements had no search of the whole zone, and took every spin–orbit shift from r²SCAN, so it doesn't test how the edges of GeTe are found here."]}, "run_times": ["structure search with the learned potential PET-MAD and D3 (70 atoms): 176 s on 16 vCPUs (AMD EPYC).", "r²SCAN+rVV10 potentials and edges of a bulk crystal in our DFT code, 2 runs (2 atoms): 6 to 11 s each on 16 vCPUs (AMD EPYC, Intel Xeon).", "HSE06 band edges of a bulk crystal in our DFT code, 2 runs (2 atoms): 8 to 11 s each on 16 vCPUs (AMD EPYC, Intel Xeon).", "r²SCAN+rVV10 relaxation of a slab in our DFT code, 3 runs (22 to 70 atoms): 25 to 144 s each on 16 vCPUs (AMD EPYC).", "r²SCAN+rVV10 single point of a slab in our DFT code, 3 runs (22 to 70 atoms): 13 to 90 s each on 16 vCPUs (AMD EPYC).", "HSE06 band edges of SiC, at listed points and over the zone, in our DFT code (2 atoms): 7 s on 16 vCPUs (Intel Xeon).", "HSE06 band edges of GeTe, at listed points and over the zone, in our DFT code (2 atoms): 11 s on 16 vCPUs (AMD EPYC).", "HSE06 band edges of GeTe over the zone, without and with spin–orbit coupling, each started from r²SCAN, in our DFT code (2 atoms): 110 s on 16 vCPUs (Intel Xeon)."]}